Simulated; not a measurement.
{"formula": "V12AlAs3", "space_group": "Pmmm", "property": "plasma frequency and Fermi velocity", "method": {"name": "r²SCAN", "program": "The DFT code and BoltzTraP2 26.3.1", "known_error": "In our tests on 28 metals, its plasma frequencies missed the measured ones by 13% in the median and were mostly too high, most of all in the magnets Fe and FeSn, at 1.7 and 2.6 times the measured."}, "notes": ["BoltzTraP2 interpolated the bands from 1160 irreducible k-points. The sums over the Fermi surface are at 300 K, without spin–orbit coupling. The plasma frequency is Drude's, unscreened. All electrons are taken to have one mean free path λ, which isn't calculated. Correlations that make electrons heavier are left out."], "values": {"plasma_frequency_eV": 2.63, "rms_fermi_velocity_1e5_m_per_s": 1.74, "resistivity_times_mean_free_path_1e-16_ohm_m2": 14.4, "lowest_plasma_frequency_eV": 2.48, "highest_plasma_frequency_eV": 2.85, "resistivity_times_mean_free_path_along_best_axis_1e-16_ohm_m2": 13.5, "resistivity_times_mean_free_path_along_worst_axis_1e-16_ohm_m2": 14.8}, "structure": {"cell": {"a": 4.73, "b": 4.729, "c": 9.445}, "sites": [["V", "2i", 0.2488, 0, 0], ["V", "2j", 0.248, 0, 0.5], ["V", "2r", 0, 0.5, 0.1262], ["V", "2r", 0, 0.5, 0.3749], ["V", "4v", 0.5, 0.2479, 0.2525], ["Al", "1f", 0.5, 0.5, 0], ["As", "1h", 0.5, 0.5, 0.5], ["As", "2q", 0, 0, 0.2498]], "relaxed_in": "r²SCAN", "starting_structure": "a guess, made by putting other elements into another crystal's structure, and relaxing or resizing it with learned potentials"}, "ground_state": {"method": "r²SCAN", "program": "dft", "energy_above_hull_meV_per_atom": 27, "magnetic_order": "none"}, "notes_on_the_results": {"notes": ["The plasma frequency is 2.85 eV along c, 2.55 along a and 2.48 along b, with a root mean square of 2.63. On their own k-mesh, these sums have 1.15 states per eV and atom at the Fermi level.", "The resistivity times λ is 13.5 × 10⁻¹⁶ Ω m² along c, 14.8 along b and 14.8 along a, with a harmonic mean of 14.4."]}, "run_times": {"this_property": ["r²SCAN single point with band energies, 8 runs (16 atoms, 216 k-points): from 10 s (bands at 180 k-points) to 38 s (bands at 580 k-points) on 16 vCPUs (AMD EPYC), summing to 3.7 min.", "BoltzTraP2, band interpolation and Boltzmann transport, 4 runs (16 atoms, 18 bands): from 6 s (80 irreducible k-points) to 13 s (1,160 irreducible k-points) on 4 vCPUs (AMD EPYC), summing to 32 s.", "Together these used 62 vCPU-minutes."]}}